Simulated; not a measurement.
{"property": "how strain changes a point defect's energies", "host": "zinc-blende ZnS", "formula": "ZnS", "defect": "vanadium on a site of Zn", "symbol": "V_Zn", "method": "Plane-wave PAW DFT, in a supercell of 256 sites with one k-point away from Γ, Gaussian smearing of 0.01 eV and no symmetry, at 0 K and without vibrations, dispersion or spin–orbit coupling. Each charge starts from its own lowest site, structure and spin, which a search of many sites, rebonded shapes and random moves had found in r²SCAN and HSE06, without strain. HSE06 relaxed the atoms to 0.005 eV/Å without strain, and to 0.01 at each strain of the series. DD-r²SCAN and r²SCAN each moved the atoms again, without strain. Each method has its own lattice and elastic constants, and its cutoff's middle is 390 eV in HSE06, 450 eV in DD-r²SCAN and 450 eV in r²SCAN. DD-r²SCAN is a dielectric-dependent global hybrid on r²SCAN, whose 18.4% of exact exchange is the inverse of r²SCAN's optical permittivity. G₀W₀ gives only the slope of the host's gap, on r²SCAN's orbitals and lattice and among 6×6×6 k-points. Each relaxed cell was searched for lower electronic states, with an open shell's net spin held. A strained one starts from the unstrained structure and magnetic order, so another form may come lower under strain. Dipoles come from the stress less the perfect supercell's, averaged over the defect's own symmetry. Charged formation energies have Kumagai and Oba's correction, with r²SCAN's static permittivity and its slope in the strain. Their dipoles take the band edge's own slope, in place of the program's estimated offset.", "known_error": "Against measurements, and as a share of their mean size, HSE06 missed the volumes of 12 dopants in Si, Ge, GaAs and diamond by 20% on average, the pressure shifts of 16 levels in Si, Ge, GaAs and InP by 19%, and the traceless dipoles of 6 defects in Si and diamond by 26%, with every clear sign right. Most of those levels' shifts are largely the band's own. No other host was checked, and so no oxide or nitride.", "definitions": "Strain and stress are positive in tension. The conventional cell's a lies along x and its b in the plane of x and y, and tensors are listed as xx, yy, zz, yz, xz and xy. The elastic dipole is minus the formation energy's slope in the strain, with the atoms' chemical potentials fixed. The relaxation volume is that energy's slope in the pressure, where 1 Å³ is 6.24 meV/GPa. It's the crystal's change of volume at a fixed number of sites. An atom's listed neighbours are only its nearest, and may leave out bonds that are over about a tenth longer. A charged defect's values depend on where its electrons go, and have the Fermi level tied to the valence band's top unless they name the conduction band. Where a strain splits either edge, dipoles and slopes take its mean, while the series takes the highest valence state and the lowest conduction one. Under biaxial strain the crystal is a film on the named plane with a free face, and under uniaxial stress a bar along the named direction with free sides, both by linear elasticity. Slopes are for the printed orientation under each equivalent plane or direction. The series takes at each sign the one that lowers the energy most, as if the defect could turn. Each charge is oriented and turned by itself, so the difference of two charges' printed slopes needn't be a level's.", "notes": [], "host_crystal": {"space_group": "F-43m", "a_b_c_Å": {"HSE06": [5.425, 5.425, 5.425], "DD-r²SCAN": [5.393, 5.393, 5.393], "r²SCAN": [5.39, 5.39, 5.39]}, "volume_per_atom_Å3": {"HSE06": 19.96, "DD-r²SCAN": 19.61, "r²SCAN": 19.58}, "bulk_modulus_GPa": {"HSE06": 75, "DD-r²SCAN": 80, "r²SCAN": 79}, "elastic_constants_in_HSE06_GPa": {"C11": 103, "C12": 61, "C44": 48}, "band_gap_eV": {"HSE06": 3.28, "DD-r²SCAN": 3.93, "r²SCAN": 2.71}, "gap_under_pressure_meV_per_GPa": {"HSE06": 63.2, "DD-r²SCAN": 61.6, "r²SCAN": 58.5, "G₀W₀": 63.8}, "dipole_to_add_per_unit_charge_for_the_conduction_band_in_HSE06_eV": [4.7, 4.7, 4.7, 0.0, 0.0, 0.0]}, "states": [{"charge": 1, "net_spin_μB": 2, "structure_in_HSE06": {"point_group_within_0.04_Å": "-43m", "in_words": "One V has 4 S at 2.32 Å, and lies on a site of Zn, which in the perfect crystal has 4 neighbours at a mean 2.35 Å. The largest moments, in μB, are 1.89 on V.", "nearest_atoms_Å": ["V 0.00 0.00 0.00", "S 1.34 1.34 1.34", "S 1.34 -1.34 -1.34", "S -1.34 1.34 -1.34", "S -1.34 -1.34 1.34"]}, "Bader_charges_and_volumes_in_HSE06": "V +1.58 e and 11.7 Å³; the perfect host's S -0.98 e and 26.7 Å³; the perfect host's Zn +0.98 e and 13.2 Å³", "elastic_dipole_eV": {"HSE06": [2.4, 2.4, 2.4, 0.0, 0.0, 0.0], "DD-r²SCAN": [2.8, 2.8, 2.8, 0.0, 0.0, 0.0], "r²SCAN": [2.6, 2.6, 2.6, 0.0, 0.0, 0.0]}, "relaxation_volume_Å3": {"HSE06": 5.1, "DD-r²SCAN": 5.6, "r²SCAN": 5.4}, "relaxation_volume_with_the_Fermi_level_at_the_conduction_band_Å3": {"HSE06": 15.2, "DD-r²SCAN": 15.5, "r²SCAN": 14.7}, "slopes_of_the_formation_energy": {"meV_per_%_of_biaxial_strain": {"(0 0 1), (0 1 0), (1 0 0)": {"HSE06": -20, "DD-r²SCAN": -22, "r²SCAN": -21}}, "meV_per_%_of_strain_under_uniaxial_stress": {"[1 1 0], [1 -1 0], [1 0 -1], [0 1 1], [0 1 -1], [1 0 1]": {"HSE06": -10, "DD-r²SCAN": -11, "r²SCAN": -11}}}}, {"charge": 0, "net_spin_μB": 3, "structure_in_HSE06": {"point_group_within_0.04_Å": "3m", "in_words": "One V has 4 S at 2.42 Å, and lies on a site of Zn, which in the perfect crystal has 4 neighbours at a mean 2.35 Å. The largest moments, in μB, are 2.65 on V.", "nearest_atoms_Å": ["V 0.00 0.00 0.00", "S -1.40 -1.40 1.39", "S 1.46 1.46 1.26", "S 1.46 -1.27 -1.46", "S -1.27 1.46 -1.46"]}, "Bader_charges_and_volumes_in_HSE06": "V +1.34 e and 13.9 Å³", "elastic_dipole_eV": {"HSE06": [2.3, 2.3, 2.3, -0.9, -0.9, 0.9], "DD-r²SCAN": [2.9, 2.9, 2.9, -0.9, -0.9, 0.9], "r²SCAN": [2.3, 2.3, 2.3, -0.9, -0.9, 0.9]}, "relaxation_volume_Å3": {"HSE06": 5.0, "DD-r²SCAN": 5.7, "r²SCAN": 4.6}, "slopes_of_the_formation_energy": {"meV_per_%_of_biaxial_strain": {"(0 0 1), (0 1 0), (1 0 0)": {"HSE06": -19, "DD-r²SCAN": -23, "r²SCAN": -18}}, "meV_per_%_of_strain_under_uniaxial_stress": {"[1 1 0], [1 0 -1], [0 1 -1]": {"HSE06": -18, "DD-r²SCAN": -20, "r²SCAN": -18}, "[1 -1 0], [0 1 1], [1 0 1]": {"HSE06": -1, "DD-r²SCAN": -3, "r²SCAN": 0}}}}], "levels": [{"transition": "(+1/0)", "above_the_valence_band_eV": {"HSE06": 1.79, "DD-r²SCAN": 1.9, "r²SCAN": 1.5}, "growth_of_its_distance_from_the_valence_band_meV_per_GPa": {"HSE06": -1, "DD-r²SCAN": 1, "r²SCAN": -5}, "growth_of_its_distance_from_the_conduction_band_meV_per_GPa": {"HSE06": 64, "DD-r²SCAN": 61, "r²SCAN": 63}}], "agreement_of_the_methods": "Each of the defect's volumes and slopes has 3 methods. Of the 9 that aren't close to zero, they differ on the sign of 1 (the shift of (+1/0) from the valence band), and their range is a median 13% of the largest size. They differ on the order of the charges' volumes.", "series_in_HSE06": {"hydrostatic_pressure": {"volume_change_%": [-1.5, 0.0, 1.5], "pressure_GPa": [1.16, 0.0, -1.09], "band_gap_eV": [3.355, 3.284, 3.213], "charge_+1": {"change_in_formation_energy_meV": [36, 0, -36], "the_same_at_the_conduction_band_meV": [108, 0, -106], "mean_distance_from_V_to_its_4_nearest_S_Å": [2.316, 2.324, 2.332]}, "charge_0": {"change_in_formation_energy_meV": [35, 0, -35], "mean_distance_from_V_to_its_4_nearest_S_Å": [2.409, 2.422, 2.434]}, "(+1/0)_above_the_valence_band_eV": [1.785, 1.786, 1.787]}, "biaxial_strain_on_(0 0 1)_unless_another_is_named": {"strain_%": [-2.0, -1.0, 0.0, 1.0, 2.0], "stress_GPa": [-1.97, -0.95, 0.0, 0.9, 1.75], "volume_change_per_unit_strain": 0.82, "band_gap_eV": [3.3, 3.295, 3.284, 3.194, 3.108], "rise_of_the_valence_top_beyond_its_mean_slope_meV": [58, 27, 0, 50, 95], "what_spin–orbit_coupling_would_add_to_that_rise_meV": [-1, -1, 0, -14, -19], "charge_+1": {"change_in_formation_energy_meV": [93, 46, 0, 29, 53], "the_same_at_the_conduction_band_meV": [109, 57, 0, -61, -123], "mean_distance_from_V_to_its_4_nearest_S_Å": [2.314, 2.32, 2.324, 2.328, 2.334]}, "charge_0": {"change_in_formation_energy_meV": [15, 12, 0, -34, -75], "mean_distance_from_V_to_its_4_nearest_S_Å": [2.407, 2.415, 2.422, 2.428, 2.433]}, "(+1/0)_above_the_valence_band_eV": [1.709, 1.752, 1.786, 1.723, 1.658]}, "uniaxial_stress_along_[1 1 0]_unless_another_is_named": {"strain_%": [-1.0, 0.0, 1.0], "stress_GPa": [-0.96, 0.0, 0.93], "volume_change_per_unit_strain": 0.42, "band_gap_eV": [3.26, 3.284, 3.237], "rise_of_the_valence_top_beyond_its_mean_slope_meV": [42, 0, 25], "what_spin–orbit_coupling_would_add_to_that_rise_meV": [-13, 0, -5], "charge_+1": {"change_in_formation_energy_meV": [51, 0, 15], "the_same_at_the_conduction_band_meV": [27, 0, -32], "mean_distance_from_V_to_its_4_nearest_S_Å": [2.322, 2.324, 2.326]}, "charge_0": {"direction": ["[1 -1 0]", null, "[1 1 0]"], "change_in_formation_energy_meV": [0, 0, -31], "mean_distance_from_V_to_its_4_nearest_S_Å": [2.418, 2.422, 2.424]}, "(+1/0)_above_the_valence_band_eV": [1.735, 1.786, 1.741]}}, "run_times": ["HSE06 relaxation and search for lower states of the perfect supercell, in the DFT code (256 atoms): 50 s on one H200.", "HSE06 relaxation and search for lower states, in the DFT code, 2 runs (256 atoms): 66 to 109 s each on one H100.", "HSE06 relaxations and searches for lower states under strain of the perfect supercell, in the DFT code, 4 runs (256 atoms): 87 to 178 s each on one H200.", "HSE06 relaxations and searches for lower states under strain, in the DFT code, 2 runs (256 atoms): 437 to 861 s each on one H100.", "DD-r²SCAN relaxation and search for lower states of the perfect supercell, in the DFT code (256 atoms): 86 s on one H200.", "DD-r²SCAN relaxation and search for lower states, in the DFT code, 2 runs (256 atoms): 96 to 156 s each on one H100.", "r²SCAN relaxation and search for lower states of the perfect supercell, in the DFT code (256 atoms): 191 s on 32 vCPUs (AMD EPYC).", "r²SCAN relaxation and search for lower states, in the DFT code, 2 runs (256 atoms): 503 to 778 s each on 32 vCPUs (AMD EPYC 9755)."]}